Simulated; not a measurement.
{"formula": "La2Ga2Sn", "space_group": "Cmcm", "property": "orbital make-up of the electronic states", "method": {"name": "r²SCAN, with Löwdin's projections of the states", "program": "our DFT code", "known_error": "In our tests on 61 crystals, our DFT code and VASP agreed within 0.05 eV on a centre and 1 point on a share nine times in ten, but another choice of orbitals often changes a share by 10 to 60% of itself, and typically moves a centre by 0.1 eV, or by 0.3 for an early metal's d and 0.7 for a metal's p."}, "notes": ["Our DFT code projects the states on free atoms' orbitals, made orthogonal by Löwdin's method, and our own script averages over energy, so counts and shares are approximate.", "A shell's centre is the mean energy of the middle 80% of its filled states, over all its element's atoms, and its marks are the means around their 10% and 90% points. Its count includes its share of the bonds, so a formally empty shell has one too.", "Energies are from the Fermi level, and states are counted down to −12 eV, or −17 for La 5d, Ga 4s, Ga 4p, Sn 5s and Sn 5p. A shell may have gaps between its marks, so its centre is a mean and needn't be a level. Weight in a distant band can pull a mark far out, and the centre too.", "Densities of states are of both spins, and are converged to about 5%, except beside narrow peaks and in dips. Those at the Fermi level are averaged over about 0.1 eV, so beside a steep edge they take in its tail.", "The rest of the states lies in shells that aren't named, such as most elements' outer s, or in no orbital, as between the atoms. Most metals' empty p shells aren't projected on, so their neighbours' counts and shares take in part of that weight.", "The d shell of La is wide enough to take in part of the neighbours' states, so its weight in the filled states and at the Fermi level can be too high.", "The f shell of La is empty in the free atom, so its count is mixed in from other states, and its weight in the filled states and at the Fermi level depends much on the projection.", "These states are calculated without spin–orbit coupling, which would split Sn 5p.", "The remaining notes are on the crystal's structure and ground state.", "r²SCAN can give a metal moments that are too large, or that the real one lacks, and can choose the wrong order."], "caution": "The crystal's structure or ground state is in some doubt; see the notes after the results.", "values": {"filled_shells": {"La 5d": {"electrons_per_atom": 2.1, "centre_eV": -1.64, "lower_mark_eV": -6.2, "upper_mark_eV": -0.3}, "La 4f": {"electrons_per_atom": 0.1, "centre_eV": -1.39, "lower_mark_eV": -4.6, "upper_mark_eV": -0.2}, "Ga 4s": {"electrons_per_atom": 1.0, "centre_eV": -6.61, "lower_mark_eV": -8.7, "upper_mark_eV": -3.4}, "Ga 4p": {"electrons_per_atom": 2.2, "centre_eV": -2.33, "lower_mark_eV": -6.9, "upper_mark_eV": -0.5}, "Sn 5s": {"electrons_per_atom": 1.2, "centre_eV": -7.4, "lower_mark_eV": -8.7, "upper_mark_eV": -4.3}, "Sn 5p": {"electrons_per_atom": 2.8, "centre_eV": -2.1, "lower_mark_eV": -4.8, "upper_mark_eV": -0.9}}, "states_at_the_fermi_level_per_eV_per_atom": 0.35, "mean_states_per_eV_per_atom_in_ranges_from_the_fermi_level": {"−1.5 to 0 eV": 0.71, "−0.3 to 0 eV": 0.47, "0 to 0.3 eV": 0.38, "0 to 1.5 eV": 0.56}, "shares_at_the_fermi_level_percent": {"La 5d": 63, "Ga 4p": 22, "Sn 5p": 6, "La 4f": 5, "Ga 4s": 1, "the rest": 3}, "states_at_the_fermi_level_per_eV_per_atom_of_its_element": {"La 5d": 0.56, "La 4f": 0.047, "Ga 4s": 0.01, "Ga 4p": 0.19, "Sn 5s": 0.005, "Sn 5p": 0.097}}, "structure": {"cell": {"a": 4.442, "b": 27.102, "c": 4.506}, "sites": [["La", "4c", 0, 0.0683, 0.25], ["La", "4c", 0, 0.7024, 0.25], ["Ga", "4c", 0, 0.388, 0.25], ["Ga", "4c", 0, 0.4783, 0.25], ["Sn", "4c", 0, 0.8296, 0.25]], "relaxed_in": "r²SCAN", "starting_structure": "a guess, made by putting other elements into a structure that a learned potential had relaxed, and scaling its cell"}, "ground_state": {"method": "r²SCAN", "program": "our DFT code", "energy_above_hull_meV_per_atom": 20, "magnetic_order": "antiferromagnetic", "kind_of_order_is_decided_in_this_method": false}, "notes_on_the_results": {"notes": ["Within 1.5 eV of the Fermi level the density of states, per eV and atom and averaged over about 0.1 eV, is highest (1.12) at the upper end of that range. Within 1.5 eV of the Fermi level it is lowest (0.34) at +0.05 eV.", "The remaining notes are on the crystal's structure and ground state.", "The magnetic order is undecided, since the lowest states are too close to rank with confidence."]}, "run_times": {"this_property": ["Our DFT code, r²SCAN single point with density of states (20 atoms, 192 k-points, 675-point k-mesh for the density of states, spin-polarised): 2.6 min on 16 vCPUs (AMD EPYC)."]}}